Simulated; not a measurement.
{"formula": "MnTh6Cl15", "space_group": "Im-3m", "property": "lattice thermal conductivity", "of": {"temperature_K": 300}, "method": {"name": "harmonic phonons by finite displacements in r²SCAN+rVV10", "program": "Our DFT code for the forces and phonopy 4.13 for the interpolation, with our own scripts for the force constants and sums", "known_error": "In our tests of r²SCAN, 11 of 136 crystals with a measured structure had an imaginary mode, and in 7 crystals whose lowest mode was at 20i to 73i cm⁻¹, VASP's lay within 9 cm⁻¹ of it."}, "notes": ["The electrons are smeared by 0.15 eV, which weakens any anomaly that comes from the Fermi surface.", "In a metal an imaginary mode can depend on the functional: in our test on a compound without moments, one of about 70i cm⁻¹ in r²SCAN was a real 75 in PBEsol.", "The k-points can move a metal's low modes far: in our tests a denser mesh raised one by half in one metal, and made a large imaginary one real in another.", "The vibrations are calculated without spin–orbit coupling, which can shift them with such heavy atoms."], "caution": "Some of these results are doubtful; see the notes after them.", "values": {"conductivity_W_per_m_K": null}, "structure": {"cell": {"a": 11.059}, "sites": [["Mn", "2a", 0, 0, 0], ["Th", "12e", 0.2462, 0, 0], ["Cl", "6b", 0, 0.5, 0.5], ["Cl", "24h", 0, 0.2521, 0.2521]], "relaxed_in": "r²SCAN+rVV10", "starting_structure": "a guess, made by putting other elements into another crystal's structure, and relaxing or resizing it with learned potentials"}, "ground_state": {"method": "r²SCAN+rVV10", "program": "our DFT code", "energy_above_hull_meV_per_atom": 31, "magnetic_order": "none"}, "notes_on_the_results": {"notes": ["No conductivity was calculated, since the Boltzmann equation needs every phonon to be real.", "The imaginary modes weren't calculated again with more k-points, although too few can make one where the bands are steep.", "There are imaginary modes at 1 of the 3 wavevectors that were calculated. The lowest calculated mode is 109i cm⁻¹ at N. It has 84% of its kinetic energy on Th and 16% on Cl. Cl moves furthest. So the crystal, as calculated, would distort at 0 K, unless zero-point motion prevents it. Heat can make such a structure stable, which harmonic phonons can't show.", "The remaining notes are on the crystal's structure and ground state.", "The ground state's Fermi level lies about 0.1 eV below a gap of about 0.9 eV, with 2 holes between them for every 22 atoms.", "Spin–orbit coupling takes the ground state's density of states at the Fermi level from 0.64 to 0.29 per eV per atom. So large a change may come from a sharp peak, and is then unreliable."]}, "run_times": {"this_property": ["Our DFT code, r²SCAN+rVV10 single point (22 atoms, 4×4×4 k-mesh): 47 s on 4 vCPUs (Intel Xeon).", "Our DFT code, r²SCAN+rVV10 single point, 19 runs: from 47 s to 2.8 min (both of those: 44 atoms, 32 k-points) on 16 vCPUs, summing to 29 min.", "phonopy, phonon spectrum and thermal properties from given force constants (22 atoms): 2 s on 4 vCPUs (AMD EPYC).", "phonopy, phonon density of states from given force constants (22 atoms): 2 s on 4 vCPUs (AMD EPYC).", "Together these used 7.8 vCPU-hours."]}}